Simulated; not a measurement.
{"reaction": "RuCp2 + AlCl3 → RuCpCl + AlCpCl2", "what": "Exchange of ligands in the gas: Cp on Ru changes places with Cl on the Al of AlCl3.", "abbreviations": {"Cp": "cyclopentadienyl, C5H5"}, "about": "One reaction of two uncharged molecules in the gas. The first is a precursor for atomic layer or chemical vapour deposition, a fragment of one or the product of its earlier exchanges, and the other a co-reactant, etchant, by-product or radical that it may meet. Such reactions run where doses overlap, and are only analogues of those on a surface. The reaction was listed by rule, so the same pair may react faster in another way, and its molecules may never have been made. Each is taken as a monomer, though some, such as BH3 and many of Al's, dimerise. Formulas show which atoms are joined, and no multiple bonds.", "method": {"program": "PySCF 2.15.1, in Gaussian basis sets with density fitting. Elements beyond Kr have scalar-relativistic core potentials, and lighter ones no relativity.", "search": "The learned potential OrbMol-v2 searched each molecule's shapes, conformers and spins. It sought the path from random guesses with the bonds half made, and by drawing the free molecules together, and followed each saddle down on both sides. Isomers of one complex are taken to interconvert freely.", "structures": "The lowest few forms of each molecule and the lowest path's saddles were relaxed in ωB97X-D3(BJ), in def2-TZVP with def2-SVP on C and H. So were that path's intermediates, and the reactants' complex and the deepest one where the potential binds them by over 34 kJ/mol, in one whole spin. That functional also gave the harmonic vibrations (by finite differences), the dipoles, the Mayer bond orders and the Hirshfeld charges, whose free atoms are spherical, spin-restricted Hartree–Fock ones.", "energies": "Single points on those structures in def2-TZVPD, with no counterpoise correction. ωB97M-V is the main method, and each molecule has the spin that is lowest in it. Open shells are unrestricted, and so is a singlet saddle, pair's complex or molecule with a partly filled d shell, where ωB97X-D3(BJ) finds that lower. Those states were tested for stability only in that functional, from which the others start. The d⁰ molecules of Cr, Ru and Os were tested too, unless a doubt says otherwise, but are taken as open shells only where all four functionals prefer that by 8 kJ/mol or more, since exact exchange favours it. Other singlet molecules are restricted and untested. r²SCAN has no exact exchange, and usually puts barriers too low. Spin–orbit coupling is left out, but for the levels of free O, OH and halogen atoms, which are from separate first-order PBE0 runs in our DFT code.", "thermal_terms": "Ideal gases at 1 bar, of rigid rotors with unscaled harmonic vibrations, each in one conformer. The entropy of modes under about 100 cm⁻¹ is damped by Grimme's formula. All the methods share these terms.", "rates": "Transition-state theory from the free reactants over each saddle, with Eckart's tunnelling. That is in series with their meeting, as hard spheres 5 Å across, and with the products' parting, by detailed balance with such a meeting (or for a single product, with its falling apart at kT/h). They're forward rates, in the limit of high pressure, with any complex in a steady state. An error of 10 kJ/mol changes one eightfold at 300 °C. The shared entropies' error can be tenfold too, and isn't in the spread."}, "known_errors": ["Against measurements on small molecules, ωB97M-V missed three of our five marks. Its reaction enthalpies are off by 7 kJ/mol on average (8%) in 27 cases with no transition metal, which passed, and by 20 (24%) in 14 with one, which missed. Its 16 rates of abstraction are off threefold on average, which passed. Its 12 other rates are off twentyfold, and their changes between like cases by 106%, which missed. The worst are its only two of transition metals: Ti(NMe2)4 with NH3 is ten million times too slow, for no known reason, and Fe(CO)4 with H2, which changes spin, 20,000 times too fast. Its 20 activation energies are off by 7 kJ/mol (42%), which missed. In that order CCSD(T), which lacks that Ti case, is off by 6%, 16%, elevenfold, eightfold and 21%. Four more cases have no calculated rate. Nearly all the rates are of silanes and germanes, and none is of Mo, W, Ru, Rh or Ir, nor of an exchange between centres, a silylation, an addition to an oxo or a transfer of O.", "In 47 random cases with a rate, most of them small, a separate search from other random starts gave one over ten times higher in 1 (2%), by 300,000 times, and over ten times lower in 2.", "DFT refines only the potential's lowest saddle for a stage, unless that fails. "], "molecules": {"RuCp2": {"spin": "singlet", "reacting_bonds": ["Ru–C 2.17 Å, order 0.49; summed over that group's 5 donor atoms, 2.44"], "charges_e": ["Ru +0.30"], "dipole_D": 0.0, "symmetry_number": 10}, "AlCl3": {"spin": "singlet", "reacting_bonds": ["Al–Cl 2.07 Å, order 1.27"], "charges_e": ["Al +0.54"], "dipole_D": 0.0, "symmetry_number": 6}, "RuCpCl": {"spin": "singlet", "reacting_bonds": ["Ru–Cl 2.25 Å, order 0.89"], "charges_e": ["Ru +0.32"], "dipole_D": 4.54, "symmetry_number": 1}, "AlCpCl2": {"spin": "singlet", "reacting_bonds": ["Al–C 2.19 Å, order 0.47; summed over that group's 5 donor atoms, 2.18"], "charges_e": ["Al +0.46"], "dipole_D": 4.17, "symmetry_number": 1}}, "reaction_enthalpy_at_298_K_kJ_mol": {"ωB97M-V": 247.3, "PW6B95-D3(BJ)": 236.5, "PBE0-D3(BJ)": 239.1, "r²SCAN-D4": 237.1, "range": "10.8 kJ/mol, 5% of their mean size", "signs": "agree"}, "of_which_zero_point_kJ_mol": -2.6, "ωB97M-V_reaction_free_energy_at_1_bar_kJ_mol": {"100 °C": 219.3, "200 °C": 212.4, "300 °C": 205.6, "400 °C": 198.9}, "paths": [{"whole_spin": "singlet", "tries": 80, "path": "The lowest found. A lower one may exist.", "stages": [{"saddle_between": "the reactants' complex and an intermediate with both the old and the new bonds, by descents on the potential, whose saddle is like this one", "imaginary_mode_cm-1": "142i", "enthalpy_over_the_free_reactants_at_298_K_kJ_mol": {"ωB97M-V": 65.4, "PW6B95-D3(BJ)": 62.2, "PBE0-D3(BJ)": 57.3, "r²SCAN-D4": 50.6, "range": "14.8 kJ/mol, 25% of their mean size", "signs": "agree"}, "of_which_zero_point_kJ_mol": 0.0, "entropy_at_298_K_J_mol_K": -158.2, "parting": ["Ru–C 2.19 Å, order 0.46; summed over that group's 5 donor atoms, 1.94", "Al–Cl 2.16 Å, order 0.87"], "forming": ["Ru–Cl 2.87 Å, order 0.24", "Al–C 2.00 Å, order 0.74"], "charge_on_the_first_reactants_atoms_e": 0.39, "structure_Å": "Ru 0.00 0.00 0.00; C 1.24 -1.83 0.66; H 1.65 -1.95 1.66; C 0.09 -2.62 0.13; H 0.32 -3.71 0.05; C -0.11 -1.97 -1.19; H -0.93 -2.22 -1.87; C 1.00 -1.19 -1.54; H 1.19 -0.72 -2.50; C 1.85 -1.11 -0.37; H 2.79 -0.55 -0.31; C -1.38 1.70 -0.01; H -2.46 1.59 0.01; C -0.51 1.79 1.14; H -0.84 1.77 2.18; C 0.82 1.88 0.69; H 1.71 1.96 1.32; C 0.81 1.80 -0.75; H 1.68 1.86 -1.40; C -0.57 1.73 -1.17; H -0.92 1.67 -2.20; Al -1.51 -2.83 1.31; Cl -2.18 -0.81 1.69; Cl -0.86 -3.76 3.11; Cl -2.97 -3.91 0.20"}, {"no_barrier": "On the potential the free products can fall together into an intermediate with both the old and the new bonds with no barrier. ωB97X-D3(BJ) single points at 26 places on that approach, from +5 to -220 kJ/mol over those molecules in their lowest spins, show none over 4 kJ/mol, though one between two of them wouldn't show, and that functional and basis tend to bind more than ωB97M-V does."}], "lowest_complexes_found": [{"what": "the reactants' complex", "enthalpy_over_the_free_reactants_at_298_K_kJ_mol": {"ωB97M-V": -62.4, "PW6B95-D3(BJ)": -64.1, "PBE0-D3(BJ)": -66.3, "r²SCAN-D4": -64.0, "range": "3.9 kJ/mol, 6% of their mean size", "signs": "agree"}, "entropy_at_298_K_J_mol_K": -150.9, "parting": ["Ru–C 2.15 Å, order 0.48; summed over that group's 5 donor atoms, 2.28", "Al–Cl 2.10 Å, order 1.17"], "forming": ["Ru–Cl 5.04 Å, order 0.00", "Al–C 2.22 Å, order 0.39; summed over that group's 5 donor atoms, 0.54"], "charge_on_the_first_reactants_atoms_e": 0.32}, {"what": "an intermediate with both the old and the new bonds", "enthalpy_over_the_free_reactants_at_298_K_kJ_mol": {"ωB97M-V": 70.7, "PW6B95-D3(BJ)": 67.5, "PBE0-D3(BJ)": 62.9, "r²SCAN-D4": 60.6, "range": "10.1 kJ/mol, 15% of their mean size", "signs": "agree"}, "entropy_at_298_K_J_mol_K": -140.5, "parting": ["Ru–C 2.32 Å, order 0.37; summed over that group's 5 donor atoms, 0.85", "Al–Cl 2.19 Å, order 0.78"], "forming": ["Ru–Cl 2.45 Å, order 0.49", "Al–C 2.05 Å, order 0.67; summed over that group's 5 donor atoms, 0.87"], "charge_on_the_first_reactants_atoms_e": 0.28}]}], "rates": {"°C": [100, 200, 300, 400], "log10_rate_constant_cm3_per_molecule_and_s": {"ωB97M-V": [-40.3, -33.0, -28.3, -24.9], "PW6B95-D3(BJ)": [-38.8, -31.8, -27.3, -24.1], "PBE0-D3(BJ)": [-39.2, -32.1, -27.5, -24.3], "r²SCAN-D4": [-38.9, -31.9, -27.3, -24.1], "range": [1.5, 1.2, 1.0, 0.8]}, "ωB97M-V_log10_chance_per_collision": [-30.7, -23.5, -18.8, -15.5], "ωB97M-V_limited_at_300_°C_by": "the products' parting, so this is only a ceiling, and the need to line up can make the real rate far lower", "ωB97M-V_tunnelling_factor_at_the_highest_saddle": [1.0, 1.0, 1.0, 1.0]}, "run_times": ["search over shapes, conformers and spins, with the learned potential OrbMol-v2, 4 runs (4 to 21 atoms): 13 to 160 s each on 4 vCPUs (AMD EPYC).", "ωB97X-D3(BJ) relaxations and vibrations, and single points in four functionals, in PySCF, 3 runs (12 to 21 atoms): 547 to 1,878 s each on 8 vCPUs (AMD EPYC).", "ωB97X-D3(BJ) relaxations and vibrations, and single points in four functionals, in PySCF (4 atoms): 68 s on 4 vCPUs (AMD EPYC).", "search for a reaction's path, with the learned potential OrbMol-v2 (25 atoms): 1,306 s on 16 vCPUs (AMD EPYC).", "ωB97X-D3(BJ) saddle search and vibrations, and single points in four functionals, in PySCF (25 atoms): 3,925 s on 16 vCPUs (AMD EPYC).", "ωB97X-D3(BJ) single points along a path, in PySCF (25 atoms): 3,338 s on 16 vCPUs (AMD EPYC).", "ωB97X-D3(BJ) relaxation of a complex, its vibrations, and single points in four functionals, in PySCF, 2 runs (25 atoms): 4,192 to 4,836 s each on 16 vCPUs (AMD EPYC)."]}